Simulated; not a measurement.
{"property": "local vibrational modes of a defect", "host": "anatase TiO₂", "formula": "TiO2", "defect": "Mg on a site of Ti paired with an interstitial H", "symbol": "Mg_Ti–H_i", "charge": "-1", "space_group_of_the_host": "I4_1/amd", "series": ["Local modes of an interstitial H paired with another defect, in anatase TiO₂", "Local modes of Mg_Ti–H_i in anatase TiO₂, by charge", "Local modes of Mg_Ti–H_i(-1) across hosts"], "method": "Every value is calculated by DFT, and not measured, in the plane-wave PAW program VASP 6.6.1, and is in the meta-GGA r²SCAN unless it's under another method's name. The cell has 72 sites, on the lattice of r²SCAN in our DFT code, with one mean-value k-point, a cutoff of 500 eV and the PAW files H_GW, Mg, O_GW_new and Ti_sv_GW. Its charge has a uniform background, and its forces no correction for that. Each run began with a rough one in PBEsol, from neutral atoms, whose mismatch in charge can set off a BRMIX warning there. The form and spin that it starts from were the lowest at this charge in HSE06, in a search of many sites, shapes and spins in our DFT code, on an earlier build, in which this charge is stable for some Fermi levels. That leaves out states whose carrier spreads into the host's bands. Such a search misses a lower form in about 4% of cases. r²SCAN relaxed that start, and moved the light atom (H#1) by ±0.02 Å along three axes. The other force constants began as the perfect supercell's in r²SCAN, with guessed springs for new bonds. Those that a local mode needs were then calculated, by further moves along it, until at least 95% of it lay along calculated moves. That analysis is by our own code. To compare methods, the screened hybrid HSE06 and the GGAs PBEsol and RPBE were each set to relax the defect in that cell, and to move it there along the highest of those modes, up to three (only the highest of a degenerate set), allowing for a small change in their shape. All keep that one lattice. Each method's own would change its values. A stretch's anharmonic levels solve Schrödinger's equation on r²SCAN's curve along that mode alone. That leaves out its coupling to bends, rotation and the neighbours' own motion, which matters most for H between two atoms or in a strong hydrogen bond. There is no dispersion term, spin–orbit coupling, temperature or zero-point expansion of the lattice.", "lab_check": "For modes of H, r²SCAN passed a check against 43 measured lines, mostly stretches, in Si, Ge, III–V and II–VI compounds and oxides. Taking the anharmonic fundamental where one is given, it was 3.3% off on average and 12% at worst, and its changes between defects in one host were 15% off, with the right sign in all 61 that were over 3%. Ten of those stretches have only a harmonic value, which was 5% too high on average. With the same anharmonic shifts, HSE06 was about 4% off (mostly too high), PBEsol 6% (mostly too low) and RPBE 3%. Over both H and heavier atoms, 45 isotope shifts were 4.6% off. Most of the measured lines were read in abstracts, reviews and tables, and no mode in a gap of the host's bands was among them.", "known_error": "In 95 defects in oxides, nitrides and other crystals with wide gaps, a cell of about twice this size changed local modes by 0.5% on average and 2.6% at most, but for one that relaxed otherwise. A 2×2×2 k-mesh changed those of about 120 defects by 0.2% on average and 3% at most. Harder PAW files at 950 eV changed 115 defects' modes by 0.5% on average and 7% at most. Moving every atom changed three defects' by at most 0.2%. A mode near a band's edge can count as local in one cell and not in another, and one can be missed if it's weakly localised, above all in a gap, or if it lies mostly on a displaced neighbour. Under 1,000 cm⁻¹ HSE06's values, which come from its forces, are now and then rough. ", "definitions": "A local mode here lies outside the perfect crystal's phonon bands (over 1% above their top, or in a gap and 2.5% clear of them), and has at least 30% of its kinetic energy on the light atoms and their neighbours. The defect's other atoms may have modes of their own, which are given apart, and only where they were calculated and lie over 2% above the bands. The point group is that of the atoms within about 3 Å of the defect, to 0.05 Å. Modes that it makes degenerate are given as one, at their mean, since the cell's shape and its k-points can split them, and can lower the point group too. Wavenumbers are harmonic unless they're called anharmonic, and are for each element's commonest isotope. Whether a mode shows in infrared absorption or Raman scattering isn't calculated. A light atom's force constants and own wavenumbers are with every other atom held, along its three principal axes, and aren't lines of a spectrum. Its quartiles are those of the wavenumbers among which its kinetic energy along that axis is shared once all atoms move. Inside the host's bands these are rough, since they rest mostly on the perfect crystal's force constants, and are no sharp lines. A small v is a vacancy.", "structure_in_r²SCAN": {"shape": "One Mg lies on a 6-fold site of Ti, with 6 O at 2.00 to 2.12 Å and 1 H at 2.54 Å. One H lies between the sites, with 1 O at 0.97 Å. Those two atoms are 2.54 Å apart.", "point_group": "C1, but within 0.15 Å of Cs", "atoms_Å": {"H#1": "0.000 0.000 0.000", "O#2": "-0.006 -0.966 -0.109", "Mg#3": "-0.004 -1.247 -2.212", "O#4": "1.939 0.624 0.584"}, "largest_force_left_eV/Å": 0.009}, "electrons_in_r²SCAN": {"net_spin_μB": 0, "least_gap_within_one_spin_at_the_k_point_eV": 3.09, "energies_of_other_net_spins_above_it_unrelaxed_eV": {"2 μB": 3.08}}, "top_of_the_host's_phonon_bands_in_r²SCAN": "886 cm⁻¹, from the force constants of a perfect cell of 162 sites. Those lack the long-range field of the longest longitudinal optical waves, which may lie higher, or in a gap. Without that field a gap among the optical bands can also close, and a mode in it then isn't listed.", "local_modes": [{"r²SCAN_wavenumber_cm⁻¹": 3617, "degeneracy": 1, "lies": "308% above the host's phonon bands", "motion": "It mainly stretches O#2–H#1.", "shares_of_its_kinetic_energy": {"H#1": 0.94, "O#2": 0.06}, "moves_for_a_longest_of_1": {"H#1": "0.01 0.99 0.12", "O#2": "0.00 -0.06 -0.01"}, "changes_of_bonds_with_those_moves": {"H#1–O#2": 1.06}, "direction_of_H#1's_move": "83° from the c axis", "isotopes_in_r²SCAN": [{"change": "D in place of H at H#1", "wavenumber_cm⁻¹": 2630, "shift_cm⁻¹": -987.1, "ratio_of_H's_to_D's": 1.375}, {"change": "¹⁸O in place of ¹⁶O at O#2", "wavenumber_cm⁻¹": 3606, "shift_cm⁻¹": -11.3}], "anharmonic_in_r²SCAN": {"fundamental_cm⁻¹": 3442, "change_from_the_harmonic_%": -4.9, "first_overtone_cm⁻¹": 6701, "fundamental_with_D_cm⁻¹": 2538, "ratio_of_H's_to_D's": 1.356, "change_in_O#2–H#1_in_Å_and_energy_in_eV": ["-0.252 2.898", "-0.126 0.497", "0.000 0.000", "0.126 0.273", "0.252 0.836", "0.379 1.456", "0.505 2.021"]}, "by_method_cm⁻¹": {"r²SCAN": 3617, "HSE06": 3684, "PBEsol": 3462, "RPBE": 3551}, "methods'_range_as_%_of_their_mean": 6.2}, {"r²SCAN_wavenumber_cm⁻¹": 967, "degeneracy": 1, "lies": "9% above the host's phonon bands", "motion": "H#1 moves across its bond to O#2: a bend, or wag.", "shares_of_its_kinetic_energy": {"H#1": 0.85, "O#2": 0.05}, "moves_for_a_longest_of_1": {"H#1": "1.00 0.00 -0.02", "O#2": "-0.06 0.00 0.00"}, "direction_of_H#1's_move": "89° from the c axis", "isotopes_in_r²SCAN": [{"change": "D in place of H at H#1", "no_value": "It then mixes with other modes, or no longer counts as local."}, {"change": "¹⁸O in place of ¹⁶O at O#2", "wavenumber_cm⁻¹": 965, "shift_cm⁻¹": -2.7}], "by_method_cm⁻¹": {"r²SCAN": 967, "HSE06": 997, "PBEsol": 899, "RPBE": 934}, "methods'_range_as_%_of_their_mean": 10.3}], "light_atoms_in_r²SCAN": [{"atom": "H#1", "neighbours_Å": {"O#2": 0.973}, "nearest_N_O_or_F_that_it_faces": "O#4, at 2.12 Å from it and 2.61 Å from O#2, with an angle of 109° at the H", "principal_axes": [{"axis": "-0.01 -0.99 -0.12", "force_constant_eV/Å²": 45.8, "own_wavenumber_cm⁻¹": 3515, "quartiles_cm⁻¹": [3620, 3620, 3620]}, {"axis": "-1.00 0.00 0.02", "force_constant_eV/Å²": 3.2, "own_wavenumber_cm⁻¹": 930, "quartiles_cm⁻¹": [970, 970, 970]}, {"axis": "0.01 -0.12 0.99", "force_constant_eV/Å²": 1.67, "own_wavenumber_cm⁻¹": 671, "quartiles_cm⁻¹": [700, 700, 700]}], "harmonic_zero_point_energy_saved_by_D_meV": 90}], "bonds_by_method_Å": {"H#1–O#2": {"r²SCAN": 0.973, "HSE06": 0.969, "PBEsol": 0.987, "RPBE": 0.977}, "H#1···O#4": {"r²SCAN": 2.119, "HSE06": 2.114, "PBEsol": 2.096, "RPBE": 2.141}}, "host_crystal": {"primitive_cell_Å": ["-3.7775 0.0000 0.0000", "0.0000 -3.7775 0.0000", "1.8888 1.8888 4.7904"], "supercell_matrices": {"72 sites": [[-1, -1, -2], [-2, 2, 0], [3, 1, 1]]}}, "run_times": ["r²SCAN relaxation, force constants and local modes, in VASP, in the small cell (73 atoms): 4,187 s on 16 vCPUs (AMD EPYC).", "HSE06 relaxation and displacements, in VASP, in the small cell (73 atoms): 3,016 s on 32 vCPUs (Intel Xeon).", "PBEsol relaxation and displacements, in VASP, in the small cell (73 atoms): 598 s on 16 vCPUs (AMD EPYC).", "RPBE relaxation and displacements, in VASP, in the small cell (73 atoms): 806 s on 16 vCPUs (Intel Xeon).", "r²SCAN single point at another spin, in VASP, in the small cell (73 atoms): 359 s on 16 vCPUs (AMD EPYC)."]}